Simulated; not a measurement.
{"property": "local vibrational modes of a defect", "host": "cubic BN", "formula": "BN", "defect": "an interstitial H paired with an interstitial H", "symbol": "H_i–H_i", "charge": "0", "space_group_of_the_host": "F-43m", "series": ["Local modes of an interstitial H paired with another defect, in cubic BN", "Local modes of H_i–H_i in cubic BN, by charge", "Local modes of H_i–H_i(0) across hosts"], "method": "Every value is calculated by DFT, and not measured, in the plane-wave PAW program VASP 6.6.1, and is in the meta-GGA r²SCAN unless it's under another method's name. The cell has 96 sites, on the lattice of r²SCAN in our DFT code, with one mean-value k-point, a cutoff of 500 eV and the PAW files B_GW, H_GW and N_GW_new. Each run began with a rough one in PBEsol. The form and spin that it starts from were the lowest at this charge in HSE06, in a search of many sites, shapes and spins in our DFT code, on an earlier build, in which this charge is stable for some Fermi levels. That leaves out states whose carrier spreads into the host's bands. Such a search misses a lower form in about 4% of cases. r²SCAN relaxed that start, and moved each light atom (H#1 and H#2) by ±0.02 Å along three axes. The other force constants began as the perfect supercell's in r²SCAN, with guessed springs for new bonds. Those that a local mode needs were then calculated, by further moves along it, until at least 95% of it lay along calculated moves. That analysis is by our own code. To compare methods, the screened hybrid HSE06 and the GGAs PBEsol and RPBE were each set to relax the defect in that cell, and to move it there along the highest of those modes, up to three (only the highest of a degenerate set), allowing for a small change in their shape. All keep that one lattice. Each method's own would change its values. A stretch's anharmonic levels solve Schrödinger's equation on r²SCAN's curve along that mode alone. That leaves out its coupling to bends, rotation and the neighbours' own motion, which matters most for H between two atoms or in a strong hydrogen bond. There is no dispersion term, spin–orbit coupling, temperature or zero-point expansion of the lattice.", "lab_check": "For modes of H, r²SCAN passed a check against 43 measured lines, mostly stretches, in Si, Ge, III–V and II–VI compounds and oxides. Taking the anharmonic fundamental where one is given, it was 3.3% off on average and 12% at worst, and its changes between defects in one host were 15% off, with the right sign in all 61 that were over 3%. Ten of those stretches have only a harmonic value, which was 5% too high on average. With the same anharmonic shifts, HSE06 was about 4% off (mostly too high), PBEsol 6% (mostly too low) and RPBE 3%. Over both H and heavier atoms, 45 isotope shifts were 4.6% off. Most of the measured lines were read in abstracts, reviews and tables, and no mode in a gap of the host's bands was among them.", "known_error": "In 95 defects in oxides, nitrides and other crystals with wide gaps, a cell of about twice this size changed local modes by 0.5% on average and 2.6% at most, but for one that relaxed otherwise. A 2×2×2 k-mesh changed those of about 120 defects by 0.2% on average and 3% at most. Harder PAW files at 950 eV changed 115 defects' modes by 0.5% on average and 7% at most. Moving every atom changed three defects' by at most 0.2%. A mode near a band's edge can count as local in one cell and not in another, and one can be missed if it's weakly localised, above all in a gap, or if it lies mostly on a displaced neighbour. Under 1,000 cm⁻¹ HSE06's values, which come from its forces, are now and then rough. ", "definitions": "A local mode here lies outside the perfect crystal's phonon bands (over 1% above their top, or in a gap and 2.5% clear of them), and has at least 30% of its kinetic energy on the light atoms and their neighbours. The defect's other atoms may have modes of their own, which are given apart, and only where they were calculated and lie over 2% above the bands. The point group is that of the atoms within about 3 Å of the defect, to 0.05 Å. Modes that it makes degenerate are given as one, at their mean, since the cell's shape and its k-points can split them, and can lower the point group too. Wavenumbers are harmonic unless they're called anharmonic, and are for each element's commonest isotope. Whether a mode shows in infrared absorption or Raman scattering isn't calculated. A light atom's force constants and own wavenumbers are with every other atom held, along its three principal axes, and aren't lines of a spectrum. Its quartiles are those of the wavenumbers among which its kinetic energy along that axis is shared once all atoms move. Inside the host's bands these are rough, since they rest mostly on the perfect crystal's force constants, and are no sharp lines. A small v is a vacancy.", "structure_in_r²SCAN": {"shape": "One H lies between the sites, with 1 N at 0.99 Å. One H lies between the sites, with 1 B at 1.09 Å. Those two atoms are 2.53 Å apart. Of the host's other atoms, these have drawn apart: B–N from 1.56 to 2.42 Å.", "point_group": "C3v", "atoms_Å": {"H#1": "0.000 0.000 0.000", "H#2": "-1.471 -1.440 -1.466", "N#3": "0.558 0.586 0.566", "B#4": "-0.845 -0.807 -0.838", "N#5": "0.460 -1.388 -1.415"}, "largest_force_left_eV/Å": 0.008}, "electrons_in_r²SCAN": {"net_spin_μB": 0, "least_gap_within_one_spin_at_the_k_point_eV": 5.24, "energies_of_other_net_spins_above_it_unrelaxed_eV": {"2 μB": 5.5}}, "top_of_the_host's_phonon_bands_in_r²SCAN": "1312 cm⁻¹, from the force constants of a perfect cell of 216 sites. Those lack the long-range field of the longest longitudinal optical waves, which may lie higher, or in a gap. Without that field a gap among the optical bands can also close, and a mode in it then isn't listed.", "local_modes": [{"r²SCAN_wavenumber_cm⁻¹": 3814, "degeneracy": 1, "lies": "191% above the host's phonon bands", "motion": "It mainly stretches N#3–H#1.", "shares_of_its_kinetic_energy": {"H#1": 0.95, "N#3": 0.05}, "moves_for_a_longest_of_1": {"H#1": "-0.57 -0.59 -0.57", "N#3": "0.03 0.04 0.03"}, "changes_of_bonds_with_those_moves": {"H#1–N#3": 1.06, "H#1–B#4": -1.0}, "direction_of_H#1's_move": "1° from a ⟨111⟩ direction", "isotopes_in_r²SCAN": [{"change": "D in place of H at H#1 and H#2", "wavenumber_cm⁻¹": 2767, "shift_cm⁻¹": -1047.3, "ratio_of_H's_to_D's": 1.378}, {"change": "¹⁵N in place of ¹⁴N at N#3", "wavenumber_cm⁻¹": 3808, "shift_cm⁻¹": -6.1}], "anharmonic_in_r²SCAN": {"fundamental_cm⁻¹": 3742, "change_from_the_harmonic_%": -1.9, "first_overtone_cm⁻¹": 7432, "fundamental_with_D_cm⁻¹": 2728, "ratio_of_H's_to_D's": 1.372, "change_in_N#3–H#1_in_Å_and_energy_in_eV": ["-0.247 2.760", "-0.123 0.501", "0.000 0.000", "0.123 0.306", "0.247 1.024", "0.370 2.044"]}, "by_method_cm⁻¹": {"r²SCAN": 3814, "HSE06": 3935, "PBEsol": 3712, "RPBE": 3761}, "methods'_range_as_%_of_their_mean": 5.9}, {"r²SCAN_wavenumber_cm⁻¹": 3271, "degeneracy": 1, "lies": "149% above the host's phonon bands", "motion": "It mainly stretches B#4–H#2.", "shares_of_its_kinetic_energy": {"H#2": 0.93, "B#4": 0.06}, "moves_for_a_longest_of_1": {"H#2": "-0.58 -0.58 -0.58", "B#4": "0.05 0.05 0.05"}, "changes_of_bonds_with_those_moves": {"H#2–B#4": 1.08}, "direction_of_H#2's_move": "0° from a ⟨111⟩ direction", "isotopes_in_r²SCAN": [{"change": "D in place of H at H#1 and H#2", "wavenumber_cm⁻¹": 2396, "shift_cm⁻¹": -875.9, "ratio_of_H's_to_D's": 1.366}, {"change": "¹⁰B in place of ¹¹B at B#4", "wavenumber_cm⁻¹": 3282, "shift_cm⁻¹": 10.4}], "anharmonic_in_r²SCAN": {"fundamental_cm⁻¹": 3195, "change_from_the_harmonic_%": -2.3, "first_overtone_cm⁻¹": 6311, "fundamental_with_D_cm⁻¹": 2355, "ratio_of_H's_to_D's": 1.357, "change_in_B#4–H#2_in_Å_and_energy_in_eV": ["-0.268 2.188", "-0.134 0.416", "0.000 0.000", "0.134 0.267", "0.268 0.875", "0.402 1.633"]}, "by_method_cm⁻¹": {"r²SCAN": 3271, "HSE06": 3303, "PBEsol": 3124, "RPBE": 3180}, "methods'_range_as_%_of_their_mean": 5.5}, {"r²SCAN_wavenumber_cm⁻¹": 1866, "degeneracy": 2, "split_in_this_cell_into_cm⁻¹": [1872, 1860], "lies": "42% above the host's phonon bands", "motion": "H#2 moves across its bond to B#4: a bend, or wag.", "shares_of_its_kinetic_energy": {"H#2": 0.94}, "isotopes_in_r²SCAN": [{"change": "D in place of H at H#1 and H#2", "wavenumber_cm⁻¹": 1372, "shift_cm⁻¹": -493.6, "ratio_of_H's_to_D's": 1.36}], "by_method_cm⁻¹": {"r²SCAN": 1872, "HSE06": 1903, "PBEsol": 1829, "RPBE": 1844}, "methods'_range_as_%_of_their_mean": 4.0}], "light_atoms_in_r²SCAN": [{"atom": "H#1", "neighbours_Å": {"N#3": 0.987, "B#4": 1.438}, "angle_between_them_°": 178, "nearest_N_O_or_F_that_it_faces": "N#5, at 2.03 Å from it and 2.80 Å from N#3, with an angle of 133° at the H", "principal_axes": [{"axis": "-0.57 -0.59 -0.57", "force_constant_eV/Å²": 51.4, "own_wavenumber_cm⁻¹": 3723, "quartiles_cm⁻¹": [3810, 3810, 3810]}, {"axis": "0.24 -0.79 0.57", "force_constant_eV/Å²": 2.32, "own_wavenumber_cm⁻¹": 791, "quartiles_cm⁻¹": [510, 740, 970]}, {"axis": "-0.79 0.19 0.59", "force_constant_eV/Å²": 2.13, "own_wavenumber_cm⁻¹": 759, "quartiles_cm⁻¹": [470, 720, 910]}], "harmonic_zero_point_energy_saved_by_D_meV": 92}, {"atom": "H#2", "neighbours_Å": {"B#4": 1.09}, "principal_axes": [{"axis": "-0.58 -0.58 -0.58", "force_constant_eV/Å²": 37.2, "own_wavenumber_cm⁻¹": 3167, "quartiles_cm⁻¹": [3270, 3270, 3270]}, {"axis": "-0.81 0.33 0.48", "force_constant_eV/Å²": 12.4, "own_wavenumber_cm⁻¹": 1828, "quartiles_cm⁻¹": [1870, 1870, 1870]}, {"axis": "0.09 -0.74 0.66", "force_constant_eV/Å²": 12.2, "own_wavenumber_cm⁻¹": 1816, "quartiles_cm⁻¹": [1860, 1860, 1860]}], "harmonic_zero_point_energy_saved_by_D_meV": 121}], "bonds_by_method_Å": {"H#1–N#3": {"r²SCAN": 0.987, "HSE06": 0.983, "PBEsol": 1.001, "RPBE": 0.993}, "H#1···N#5": {"r²SCAN": 2.035, "HSE06": 2.037, "PBEsol": 2.022, "RPBE": 2.027}, "H#2–B#4": {"r²SCAN": 1.09, "HSE06": 1.091, "PBEsol": 1.11, "RPBE": 1.102}}, "host_crystal": {"primitive_cell_Å": ["1.8049 -1.8049 0.0000", "-1.8049 0.0000 -1.8049", "1.8049 1.8049 0.0000"], "supercell_matrices": {"96 sites": [[2, -2, 0], [4, 3, 3], [-2, 1, 3]]}}, "run_times": ["r²SCAN relaxation, force constants and local modes, in VASP, in the small cell (98 atoms): 2,430 s on 16 vCPUs (Intel Xeon).", "HSE06 relaxation and displacements, in VASP, in the small cell (98 atoms): 1,293 s on 16 vCPUs (Intel Xeon).", "PBEsol relaxation and displacements, in VASP, in the small cell (98 atoms): 180 s on 16 vCPUs (Intel Xeon).", "RPBE relaxation and displacements, in VASP, in the small cell (98 atoms): 164 s on 16 vCPUs (Intel Xeon).", "r²SCAN single point at another spin, in VASP, in the small cell (98 atoms): 112 s on 16 vCPUs (AMD EPYC)."]}